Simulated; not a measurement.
{"material": "Im-3m Fe(110) on Pmc2₁ ScAlN₂(110) [wurtzite (10-10)]", "family": "metals on semiconductors and insulators", "design": {"substrate": "ScAlN2", "film": "Fe", "fit": 1}, "method": "One abrupt interface between two stoichiometric slabs in vacuum, at 0 K, with the film strained to the substrate. Indices are on the axes of each space group's standard setting. Each crystal was relaxed beforehand in r²SCAN+rVV10 in VASP. The learned potential PET-MAD ranked its faces and endings, and with D3 chose the arrangement, and but for magnetic metals and some other magnets set the film's thinning and inner displacements and each slab's far face, which DFT holds as they are. r²SCAN+rVV10 in our DFT code (PAW, 480 eV, dipole correction) relaxed up to 6 Å on each side of the interface, and the same atoms of each slab alone, for up to three pairs of endings. The values are those of the pair with the highest work of separation less the cost of its two cuts, which is the potential's less what the bare slabs gain in DFT. Band edges are those of the unstrained bulk crystals in HSE06, plus any spin–orbit shift from r²SCAN in VASP, lined up by the atoms' potentials in each slab's middle, and followed to the interface along any field there.", "check_against_measurements": {"summary": "The barriers were compared with published measurements on 249 pairs, whatever face was measured and with a pair's two barriers related by its measured gap, and were 0.45 eV off for electrons and 0.53 for holes (root mean square), with the largest misses on wide gaps. Their differences between two substrates under one metal beat predicting none, though for electrons only narrowly without the gaps of over 5 eV, but those between two metals on one substrate didn't: they were 0.44 eV off against 0.38, though 70% of those measured at 0.2 eV or more had the right sign. The works were compared with those of 62 pairs, mostly from liquid drops on ceramics or glass and then raised by 28% (the median by which the solid metals' calculated surface energies exceed their liquids' measured surface tensions), and were 0.76 J/m² too high on average, most of all on nitrides, SiC and diamond, and their differences were worse than predicting none (1.04 against 0.54 J/m²). The dipole is unchecked. Where two metals' barriers were calculated to differ by 0.65 eV or more, the measured difference was typically a third of that, so a ranking of metals is the calculation's, and may not hold in real contacts. The 25 electron barriers that were calculated at 0.6 eV or less, with 1.5 eV or more for holes, were 0.5 eV too low on average. About a fifth of the library was added after this comparison: most of its magnets, ordered alloys and semimetals, every crystal of over 24 atoms, and those with Pr, Nd or a noble gas. Eleven electron barriers with those metals, seven of them Cr's, were then 0.77 eV off, or 0.43 without Cr on BN, which was 2.2 eV too low. Three more were stopped unfinished.", "properties": {"electron barrier": {"bar": "missed, with an error in a change of substrate of 0.63 eV, against a bar of 0.40 and 1.31 for predicting no change", "least_change_taken_as_resolved": "0.65 eV"}, "hole barrier": {"bar": "missed, with an error in a change of substrate of 0.80 eV, against a bar of 0.40 and 1.71 for predicting no change", "least_change_taken_as_resolved": "0.8 eV"}}, "failed": {"a barrier's change between two metals on one substrate": "an error of 0.44 eV, against a bar of 0.40 and 0.38 for predicting no change", "work of separation": "an error in a change of 1.04 J/m², against a bar of 0.45 and 0.54 for predicting no change"}}, "known_limit": "Against measurements of liquid metals on crystals with a gap, this method's works of separation did worse than predicting no change. They are those of ideal, clean faces, and can be many times the measured ones, above all on diamond, SiC and nitrides.", "warnings": ["ScAlN₂ is a small ordered cell, which stands for a crystal whose mixed atoms are usually disordered. Its gap and band edges may differ from a random one's by a few tenths of an eV.", "Nothing tests how far the two crystals would react in time, or whether this interface could be grown. Other faces, endings or oxygen contents can give very different values."], "substrate": {"formula": "ScAlN2", "space_group": "Pmc2_1", "lattice_lengths_A": [3.322, 5.916, 4.934], "face": "(110)", "cells_in_the_ending": 1, "outer_planes_before_relaxing": "ScAlN₂, ScAlN₂ at 1.0 Å, ScAlN₂ at 3.0 Å", "on_the_relaxed_bare_face": "each element's outermost atom lies at a depth of 0.0 Å for Sc, 0.1 Å for N and 0.5 Å for Al", "hse06_gap_eV": 4.21, "r2scan_rvv10_gap_without_spin_orbit_coupling_eV": 3.37, "spin_orbit_coupling_included": false, "bare_ionisation_energy_eV": 5.17, "bare_electron_affinity_eV": 0.96}, "film": {"formula": "Fe", "space_group": "Im-3m", "lattice_lengths_A": [2.855, 2.855, 2.855], "face": "(110)", "cells_in_the_ending": 1, "outer_planes_before_relaxing": "Fe, Fe at 2.0 Å", "note": "The lattice lengths are the unstrained crystal's, and the bare levels the strained film's.", "bare_work_function_eV": 5.07}, "fit": "6 cells of Fe(110) on 1 of ScAlN₂(110), with [1-1-1] along [001], in 33.5 Å² and 92 atoms; the film is strained by −0.2% and −3.0% in the plane and +1.8% along its normal", "values": {"electron_barrier_eV": 1.81, "hole_barrier_eV": 2.4, "work_of_separation_J_per_m2": 2.62, "shortest_distance_across_A": 1.95, "interface_dipole_eV": 2.3}, "standard_errors": {}, "definitions": {"electron_barrier_eV": "The substrate's conduction edge less the Fermi level.", "hole_barrier_eV": "The Fermi level less the substrate's valence edge.", "work_of_separation_J_per_m2": "The energy to part the interface into two relaxed slabs, with the film still strained.", "shortest_distance_across_A": "The shortest distance between an atom of the substrate and one of the film.", "interface_dipole_eV": "How far joining raises the film's levels against the substrate's, from where a common vacuum level puts them."}, "search": ["the learned potential PET-MAD, with D3's dispersion, relaxed 32 placings, and has a work of separation of 3.13 J/m² for this one", "ScAlN₂ ends, before relaxing and in one cell of its face, in ScAlN₂, ScAlN₂ at 1.0 Å, ScAlN₂ at 3.0 Å", "ScAlN₂'s indices are on its ordered cell's axes, and its (110) is the (10-10) face of its parent wurtzite", "the potential has no spin, and was given Cr in place of Fe", "in the search, ferromagnetic Fe kept its bulk's structure throughout"], "other_endings": [], "bonding": "shortest distance across 1.95 Å (Fe–N, the film's atom first); contacts within 1.17 times their covalent radii and 0.7 Å of both atoms' shortest: Fe–N 9.0 per nm² at 1.95–2.29 Å, Fe–Sc 3.0 per nm² at 2.46 Å, Fe–Al 9.0 per nm² at 2.61–2.76 Å", "structure": {"cell_A": [[4.934, 0.0, 0.0], [0.0, 6.784, 0.0], [0.0, 0.0, 44.8]], "symbols": "N Sc Al N N Al Sc N N Sc Al N N Al Sc N N Sc Al N N Al Sc N N Sc Al N N Al Sc N N Sc Al N N Al Sc N N Sc Al N N Al Sc N N Sc Al N N Al Sc N Fe Fe Fe Fe Fe Fe Fe Fe Fe Fe Fe Fe Fe Fe Fe Fe Fe Fe Fe Fe Fe Fe Fe Fe Fe Fe Fe Fe Fe Fe Fe Fe Fe Fe Fe Fe", "substrate_atoms": 56, "positions_from_the_learned_potential_A": [[4.5, 4.73, 7.26], [2.52, 4.68, 7.1], [2.67, 1.22, 7.59], [4.4, 1.12, 7.22], [1.93, 6.41, 8.04], [0.04, 6.36, 8.07], [4.92, 2.88, 8.09], [2.16, 2.9, 8.2], [4.61, 6.38, 10.03], [2.46, 6.29, 10.06], [2.57, 2.87, 10.12], [4.44, 2.75, 10.12], [1.97, 1.3, 10.93], [0.08, 1.21, 11.0], [4.92, 4.52, 11.04], [2.16, 4.48, 11.08], [4.63, 1.23, 12.9], [2.46, 1.18, 12.92], [2.56, 4.5, 12.97], [4.44, 4.39, 13.03], [1.97, 2.95, 13.84], [0.09, 2.85, 13.89], [4.93, 6.16, 13.94], [2.16, 6.12, 13.96], [4.63, 2.85, 15.8], [2.46, 2.81, 15.82], [2.56, 6.12, 15.87], [4.44, 6.02, 15.92], [1.97, 4.58, 16.73], [0.09, 4.47, 16.79], [4.93, 1.0, 16.84], [2.16, 0.96, 16.86], [4.63, 4.48, 18.69], [2.46, 4.44, 18.72], [2.56, 0.96, 18.76], [4.44, 0.86, 18.82], [1.97, 6.2, 19.63], [0.09, 6.1, 19.69], [4.93, 2.63, 19.73], [2.16, 2.59, 19.76], [4.62, 6.1, 21.58], [2.46, 6.08, 21.63], [2.54, 2.58, 21.66], [4.42, 2.53, 21.69], [1.97, 1.05, 22.6], [0.1, 0.96, 22.46], [4.92, 4.26, 22.57], [2.13, 4.2, 22.75], [4.55, 1.0, 24.25], [2.45, 0.97, 24.69], [2.54, 4.22, 24.63], [4.4, 4.15, 24.59], [1.85, 2.77, 25.82], [4.89, 2.53, 25.22], [0.05, 6.01, 25.21], [2.27, 5.83, 25.74], [1.3, 3.13, 37.7], [2.12, 4.26, 35.64], [1.3, 3.13, 33.59], [2.12, 4.26, 31.53], [1.3, 3.13, 29.48], [2.12, 4.26, 27.42], [2.12, 0.87, 37.7], [2.94, 2.0, 35.64], [2.12, 0.87, 33.59], [2.94, 2.0, 31.53], [2.12, 0.87, 29.48], [2.94, 2.0, 27.42], [2.94, 5.39, 37.7], [3.76, 6.52, 35.64], [2.94, 5.39, 33.59], [3.76, 6.52, 31.53], [2.94, 5.39, 29.48], [3.76, 6.52, 27.42], [3.76, 3.13, 37.7], [4.59, 4.26, 35.64], [3.76, 3.13, 33.59], [4.59, 4.26, 31.53], [3.76, 3.13, 29.48], [4.59, 4.26, 27.42], [4.59, 0.87, 37.7], [0.48, 2.0, 35.64], [4.59, 0.87, 33.59], [0.48, 2.0, 31.53], [4.59, 0.87, 29.48], [0.48, 2.0, 27.42], [0.48, 5.39, 37.7], [1.3, 6.52, 35.64], [0.48, 5.39, 33.59], [1.3, 6.52, 31.53], [0.48, 5.39, 29.48], [1.3, 6.52, 27.42]], "relaxed_positions_A": [[4.5, 4.73, 7.26], [2.52, 4.68, 7.1], [2.67, 1.22, 7.59], [4.4, 1.12, 7.22], [1.93, 6.41, 8.04], [0.04, 6.36, 8.07], [4.92, 2.88, 8.09], [2.16, 2.9, 8.2], [4.61, 6.38, 10.03], [2.46, 6.29, 10.06], [2.57, 2.87, 10.12], [4.44, 2.75, 10.12], [1.97, 1.3, 10.93], [0.08, 1.21, 11.0], [4.92, 4.52, 11.04], [2.16, 4.48, 11.08], [4.63, 1.23, 12.9], [2.46, 1.18, 12.92], [2.56, 4.5, 12.97], [4.44, 4.39, 13.03], [1.97, 2.95, 13.84], [0.09, 2.85, 13.89], [4.93, 6.16, 13.94], [2.16, 6.12, 13.96], [4.63, 2.85, 15.8], [2.46, 2.81, 15.82], [2.56, 6.12, 15.87], [4.44, 6.02, 15.92], [1.97, 4.58, 16.73], [0.09, 4.47, 16.79], [4.93, 1.0, 16.84], [2.16, 0.96, 16.86], [4.63, 4.48, 18.69], [2.46, 4.44, 18.72], [2.56, 0.96, 18.76], [4.44, 0.86, 18.82], [1.97, 6.2, 19.63], [0.09, 6.1, 19.69], [4.93, 2.63, 19.73], [2.16, 2.59, 19.76], [4.62, 6.1, 21.59], [2.45, 6.07, 21.64], [2.55, 2.58, 21.65], [4.43, 2.5, 21.69], [1.98, 1.05, 22.56], [0.09, 0.95, 22.54], [4.92, 4.25, 22.6], [2.13, 4.18, 22.65], [4.61, 1.03, 24.4], [2.44, 1.03, 24.58], [2.52, 4.24, 24.55], [4.4, 4.14, 24.57], [1.92, 2.81, 25.75], [4.98, 2.59, 25.4], [-0.06, 5.98, 25.43], [2.13, 5.9, 25.31], [2.25, 2.63, 37.85], [3.07, 3.76, 35.79], [2.25, 2.63, 33.74], [3.07, 3.75, 31.69], [2.27, 2.63, 29.61], [3.13, 3.75, 27.45], [3.07, 0.37, 37.85], [3.9, 1.5, 35.79], [3.07, 0.37, 33.74], [3.91, 1.5, 31.68], [3.09, 0.35, 29.62], [3.92, 1.47, 27.62], [3.9, 4.9, 37.85], [4.72, 6.03, 35.79], [3.9, 4.9, 33.74], [4.72, 6.02, 31.7], [3.87, 4.84, 29.67], [4.75, 6.04, 27.89], [4.72, 2.63, 37.85], [5.54, 3.76, 35.79], [4.72, 2.63, 33.74], [5.54, 3.76, 31.69], [4.73, 2.63, 29.62], [5.59, 3.8, 27.62], [5.54, 0.37, 37.85], [1.43, 1.5, 35.79], [5.54, 0.37, 33.74], [1.45, 1.51, 31.7], [5.59, 0.41, 29.7], [1.42, 1.52, 27.53], [1.43, 4.9, 37.85], [2.25, 6.03, 35.79], [1.43, 4.9, 33.74], [2.26, 6.02, 31.69], [1.45, 4.9, 29.62], [2.29, 6.05, 27.25]], "largest_force_eV_per_A": 0.072}, "run_times": ["structure search with the learned potential PET-MAD and D3 (92 atoms): 117 s on 16 vCPUs (Intel Xeon).", "r²SCAN+rVV10 potentials and edges of a bulk crystal in our DFT code (8 atoms): 4 s on 16 vCPUs (AMD EPYC).", "HSE06 band edges of a bulk crystal in our DFT code (8 atoms): 5 s on 16 vCPUs (AMD EPYC).", "r²SCAN+rVV10 relaxation of a slab in our DFT code, 4 runs (36 to 92 atoms): 52 to 2,002 s each on 16 vCPUs (AMD EPYC, Intel Xeon).", "r²SCAN+rVV10 single point of a slab in our DFT code (92 atoms): 256 s on 60 vCPUs (AMD EPYC).", "r²SCAN+rVV10 single point of a slab in our DFT code, 2 runs (36 to 56 atoms): 38 to 52 s each on 16 vCPUs (AMD EPYC, Intel Xeon)."]}